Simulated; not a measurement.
{"material": "amorphous Si₉₂Sc₈ oxynitride with 40% N", "family": "silicate, aluminate and oxynitride glasses", "design": {"Al": 0, "Mg": 0, "Sr": 0, "La": 0, "Y": 0, "Sc": 8, "Ta": 0, "Ti": 0, "nitrogen": 40}, "nominal_atomic_percent": {"Si": 34.94, "Sc": 3.04, "O": 37.22, "N": 24.81}, "method": "One small cell of this glass, which a learned potential quenched from the melt. r²SCAN in the DFT code relaxed the atoms without spin, in a cell whose volume the potential had set, and HSE06 was run on the result. A gap lies between a cell's highest filled and lowest empty levels at Γ, so tail and defect states count. The formation energy is from the elements' crystals and O₂ and N₂ molecules, with no correction. The quench is many orders of magnitude faster than any real melt's, and the glass has no hydrogen or pores, so a deposited film may be denser or lighter. This composition may crystallise, unmix or lose nitrogen when it is really melted.", "check_against_measurements": "None of these values has been checked against measurements.", "atoms_in_the_cell": {"N": 21, "O": 31, "Sc": 3, "Si": 29}, "shows_crystalline_order": false, "formation_energy_ev_per_atom": -2.11, "r2scan_gap_ev": 1.055, "hse06_gap_ev": 2.238, "relaxation": {"converged": true, "steps": 13, "energy_change_ev": -0.278, "largest_force_left_ev_per_angstrom": 0.017}, "structure_from_the_learned_potential": {"cubic_cell_side_angstrom": 10.169, "positions_angstrom": {"N": [[4.71, 0.147, 6.389], [7.378, 9.662, 5.621], [1.604, 7.121, 0.51], [7.494, 7.405, 3.194], [1.18, 5.763, 6.178], [4.774, 5.279, 8.396], [2.524, 9.549, 1.557], [7.487, 8.079, 0.406], [3.183, 5.075, 0.166], [8.817, 9.061, 8.003], [8.943, 4.444, 7.106], [4.148, 1.577, 2.332], [8.327, 6.972, 5.908], [5.303, 8.745, 2.035], [7.493, 6.607, 8.554], [0.912, 4.097, 1.416], [3.937, 5.592, 5.805], [9.928, 8.285, 1.82], [8.892, 2.594, 2.331], [8.163, 10.124, 2.756], [6.3, 2.66, 4.08]], "O": [[0.877, 9.493, 9.656], [9.943, 6.242, 3.785], [1.967, 2.619, 9.516], [6.163, 9.094, 8.114], [5.011, 6.299, 3.329], [3.97, 7.986, 9.903], [2.316, 5.977, 3.771], [0.174, 1.174, 8.078], [8.862, 0.655, 0.118], [1.258, 3.234, 6.989], [0.653, 3.819, 4.054], [0.888, 4.9, 8.907], [8.595, 5.612, 0.843], [3.647, 2.105, 4.88], [9.692, 9.46, 5.153], [8.588, 1.902, 4.801], [6.93, 1.456, 7.41], [2.672, 7.009, 8.114], [5.2, 8.377, 4.673], [2.817, 1.239, 7.474], [4.507, 0.272, 10.122], [6.559, 4.914, 6.471], [4.862, 3.046, 6.844], [6.645, 1.533, 1.1], [3.022, 8.198, 6.096], [3.998, 4.042, 3.391], [6.005, 5.432, 0.528], [1.358, 1.598, 2.763], [4.887, 3.002, 0.002], [8.039, 4.658, 4.155], [2.974, 9.977, 4.145]], "Sc": [[7.479, 2.998, 6.334], [0.152, 6.135, 1.593], [3.944, 9.319, 8.266]], "Si": [[8.677, 8.674, 6.235], [4.789, 4.627, 9.892], [1.125, 8.678, 0.928], [3.865, 5.478, 4.064], [8.448, 0.228, 4.463], [8.332, 6.322, 4.254], [5.746, 7.75, 3.24], [8.271, 8.496, 1.994], [2.688, 6.59, 6.536], [0.985, 5.352, 4.503], [7.505, 8.302, 8.869], [8.175, 1.199, 1.535], [4.121, 9.084, 1.02], [3.995, 1.746, 6.392], [2.874, 6.657, 9.727], [1.741, 4.135, 10.142], [6.399, 0.059, 6.846], [0.442, 4.629, 7.338], [4.949, 4.731, 6.911], [4.677, 2.597, 3.655], [5.047, 1.627, 0.849], [7.89, 5.779, 7.117], [1.511, 2.072, 8.062], [9.714, 0.01, 9.025], [0.474, 2.995, 2.594], [7.856, 3.073, 3.636], [2.698, 0.637, 2.72], [7.348, 6.285, 0.117], [3.942, 9.217, 5.164]]}}, "structure_relaxed_by_dft": {"cubic_cell_side_angstrom": 10.169, "positions_angstrom": {"N": [[4.686, 0.158, 6.372], [7.35, 9.686, 5.626], [1.583, 7.145, 0.462], [7.502, 7.418, 3.194], [1.221, 5.796, 6.207], [4.892, 5.254, 8.391], [2.5, 9.56, 1.537], [7.482, 8.069, 0.408], [3.233, 5.077, 0.163], [8.764, 9.08, 8.003], [8.988, 4.489, 7.189], [4.115, 1.574, 2.306], [8.298, 6.97, 5.913], [5.256, 8.748, 2.078], [7.48, 6.589, 8.564], [0.952, 4.088, 1.412], [3.986, 5.559, 5.801], [9.913, 8.282, 1.795], [8.886, 2.623, 2.359], [8.163, 10.145, 2.752], [6.249, 2.687, 3.979]], "O": [[0.825, 9.512, 9.639], [9.958, 6.291, 3.813], [1.971, 2.619, 9.476], [6.124, 9.035, 8.063], [5.043, 6.265, 3.315], [3.978, 7.986, 9.929], [2.341, 6.041, 3.816], [0.089, 1.226, 8.081], [8.855, 0.681, 0.136], [1.225, 3.265, 6.988], [0.665, 3.868, 4.058], [0.97, 4.947, 8.92], [8.619, 5.608, 0.824], [3.627, 2.094, 4.849], [9.647, 9.435, 5.137], [8.536, 1.91, 4.839], [6.925, 1.453, 7.451], [2.816, 7.02, 8.121], [5.217, 8.34, 4.689], [2.708, 1.223, 7.377], [4.536, 0.26, 10.146], [6.615, 4.809, 6.461], [4.769, 3.017, 6.878], [6.641, 1.535, 1.117], [3.099, 8.213, 6.155], [3.909, 4.039, 3.354], [6.027, 5.424, 0.567], [1.336, 1.601, 2.792], [4.898, 2.996, 0.002], [8.042, 4.685, 4.158], [2.974, 9.935, 4.118]], "Sc": [[7.671, 2.968, 6.456], [0.151, 6.15, 1.563], [3.931, 8.994, 8.138]], "Si": [[8.632, 8.687, 6.234], [4.838, 4.621, 9.895], [1.105, 8.693, 0.905], [3.877, 5.47, 4.05], [8.417, 0.238, 4.454], [8.344, 6.336, 4.247], [5.748, 7.732, 3.236], [8.273, 8.513, 1.994], [2.762, 6.556, 6.53], [1.001, 5.4, 4.514], [7.485, 8.275, 8.88], [8.171, 1.235, 1.55], [4.114, 9.125, 1.025], [3.927, 1.739, 6.374], [2.887, 6.651, 9.785], [1.79, 4.122, 10.153], [6.367, 0.078, 6.852], [0.486, 4.676, 7.381], [4.989, 4.673, 6.916], [4.626, 2.608, 3.613], [5.049, 1.62, 0.837], [7.872, 5.774, 7.128], [1.469, 2.076, 8.039], [9.672, 0.035, 9.028], [0.482, 3.02, 2.599], [7.807, 3.105, 3.634], [2.674, 0.639, 2.702], [7.354, 6.276, 0.138], [3.98, 9.225, 5.135]]}}, "run_times": ["a learned potential's quench at 7 K/ps in LAMMPS, 4 melts to a run, 4 runs (400 to 403 atoms): 3,263 to 4,402 s each on 4 vCPUs (AMD EPYC, Intel Xeon).", "a learned potential's quench of 6 small cells in LAMMPS (79 atoms): 326 s on 4 vCPUs (AMD EPYC).", "r²SCAN relaxation, 6 runs (79 to 84 atoms): 19 to 74 s each on 16 vCPUs (Intel Xeon).", "r²SCAN single point, 6 runs (79 to 84 atoms): 7 to 24 s each on 16 vCPUs (Intel Xeon).", "HSE06 single point, 6 runs (79 to 84 atoms): 14 to 44 s each on 16 vCPUs (Intel Xeon)."]}